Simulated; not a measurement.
{"material": "Fd-3m LuRh₂(100) on P2/c GdTaO₄(001)", "family": "metals on semiconductors and insulators", "design": {"substrate": "GdTaO4", "film": "LuRh2", "fit": 1}, "method": "One abrupt interface between two stoichiometric slabs in vacuum, at 0 K, with the film strained to the substrate. Indices are on the axes of each space group's standard setting. Each crystal was relaxed beforehand in r²SCAN+rVV10 in VASP. The learned potential PET-MAD ranked its faces and endings, and with D3 chose the arrangement, and but for magnetic metals and some other magnets set the film's thinning and inner displacements and each slab's far face, which DFT holds as they are. r²SCAN+rVV10 in our DFT code (PAW, 480 eV, dipole correction) relaxed up to 6 Å on each side of the interface, and the same atoms of each slab alone, for up to three pairs of endings. The values are those of the pair with the highest work of separation less the cost of its two cuts, which is the potential's less what the bare slabs gain in DFT. Band edges are those of the unstrained bulk crystals in HSE06, plus any spin–orbit shift from r²SCAN in VASP, lined up by the atoms' potentials in each slab's middle, and followed to the interface along any field there.", "check_against_measurements": {"summary": "The barriers were compared with published measurements on 249 pairs, whatever face was measured and with a pair's two barriers related by its measured gap, and were 0.45 eV off for electrons and 0.53 for holes (root mean square), with the largest misses on wide gaps. Their differences between two substrates under one metal beat predicting none, though for electrons only narrowly without the gaps of over 5 eV, but those between two metals on one substrate didn't: they were 0.44 eV off against 0.38, though 70% of those measured at 0.2 eV or more had the right sign. The works were compared with those of 62 pairs, mostly from liquid drops on ceramics or glass and then raised by 28% (the median by which the solid metals' calculated surface energies exceed their liquids' measured surface tensions), and were 0.76 J/m² too high on average, most of all on nitrides, SiC and diamond, and their differences were worse than predicting none (1.04 against 0.54 J/m²). The dipole is unchecked. Where two metals' barriers were calculated to differ by 0.65 eV or more, the measured difference was typically a third of that, so a ranking of metals is the calculation's, and may not hold in real contacts. The 25 electron barriers that were calculated at 0.6 eV or less, with 1.5 eV or more for holes, were 0.5 eV too low on average. About a fifth of the library was added after this comparison: most of its magnets, ordered alloys and semimetals, every crystal of over 24 atoms, and those with Pr, Nd or a noble gas. Eleven electron barriers with those metals, seven of them Cr's, were then 0.77 eV off, or 0.43 without Cr on BN, which was 2.2 eV too low. Three more were stopped unfinished.", "properties": {"electron barrier": {"bar": "missed, with an error in a change of substrate of 0.63 eV, against a bar of 0.40 and 1.31 for predicting no change", "least_change_taken_as_resolved": "0.65 eV"}, "hole barrier": {"bar": "missed, with an error in a change of substrate of 0.80 eV, against a bar of 0.40 and 1.71 for predicting no change", "least_change_taken_as_resolved": "0.8 eV"}}, "failed": {"a barrier's change between two metals on one substrate": "an error of 0.44 eV, against a bar of 0.40 and 0.38 for predicting no change", "work of separation": "an error in a change of 1.04 J/m², against a bar of 0.45 and 0.54 for predicting no change"}}, "known_limit": "Against measurements of liquid metals on crystals with a gap, this method's works of separation did worse than predicting no change. They are those of ideal, clean faces, and can be many times the measured ones, above all on diamond, SiC and nitrides. Where our DFT code holds a lanthanide's 4f shell in the core, it uses pslibrary's PAW files with an added f projector. That projector was set by agreement with VASP, so a repeat in VASP isn't wholly independent.", "warnings": ["The 4f electrons of Gd and Lu are held in the core, as for a trivalent atom, by pslibrary's PAW files with an added f projector that was set by agreement with VASP.", "Nothing tests how far the two crystals would react in time, or whether this interface could be grown. Other faces, endings or oxygen contents can give very different values."], "caution": "Some of these results are doubtful; see the notes after them.", "substrate": {"formula": "GdTaO4", "space_group": "P2/c", "lattice_lengths_A": [5.141, 5.462, 5.326], "face": "(001)", "cells_in_the_ending": 1, "outer_planes_before_relaxing": "O, O at 0.5 Å, GdTa at 1.3 Å, O at 2.1 Å (the cut goes through a plane of O₂, and leaves it partly filled, with O)", "on_the_relaxed_bare_face": "each element's outermost atom lies at a depth of 0.0 Å for O, 1.1 Å for Gd and 1.1 Å for Ta", "hse06_gap_eV": 5.6, "r2scan_rvv10_gap_without_spin_orbit_coupling_eV": 4.54, "spin_orbit_coupling_included": true, "bare_ionisation_energy_eV": 8.45, "bare_electron_affinity_eV": 2.85}, "film": {"formula": "LuRh2", "space_group": "Fd-3m", "lattice_lengths_A": [7.389, 7.389, 7.389], "face": "(100)", "cells_in_the_ending": 1, "outer_planes_before_relaxing": "Rh, Lu at 0.9 Å, Rh₂ at 1.8 Å, Lu at 2.8 Å (the cut goes through a plane of Rh₂, and leaves it partly filled, with Rh)", "on_the_relaxed_bare_face": "each element's outermost atom lies at a depth of 0.0 Å for Rh and 0.5 Å for Lu", "note": "The lattice lengths are the unstrained crystal's, and the bare levels the strained film's.", "bare_work_function_eV": 4.02}, "fit": "1 cell of LuRh₂(100) on 1 of GdTaO₄(001), with [01-1] along [100], in 28.1 Å² and 63 atoms; the film is strained by +4.5% and −1.6% in the plane and −1.4% along its normal", "values": {"electron_barrier_eV": 1.77, "hole_barrier_eV": 3.83, "work_of_separation_J_per_m2": 2.25, "shortest_distance_across_A": 2.09, "interface_dipole_eV": -0.6}, "standard_errors": {}, "definitions": {"electron_barrier_eV": "The substrate's conduction edge less the Fermi level.", "hole_barrier_eV": "The Fermi level less the substrate's valence edge.", "work_of_separation_J_per_m2": "The energy to part the interface into two relaxed slabs, with the film still strained.", "shortest_distance_across_A": "The shortest distance between an atom of the substrate and one of the film.", "interface_dipole_eV": "How far joining raises the film's levels against the substrate's, from where a common vacuum level puts them."}, "search": ["the learned potential PET-MAD, with D3's dispersion, relaxed 32 placings of 3 pairs of endings, and has a work of separation of 2.12 J/m² for this one", "GdTaO₄ ends, before relaxing and in one cell of its face, in O, O at 0.5 Å, GdTa at 1.3 Å, O at 2.1 Å (the cut goes through a plane of O₂, and leaves it partly filled, with O)", "LuRh₂ ends, before relaxing and in one cell of its face, in Rh, Lu at 0.9 Å, Rh₂ at 1.8 Å, Lu at 2.8 Å (the cut goes through a plane of Rh₂, and leaves it partly filled, with Rh)", "the potential has no spin, and was given Y in place of Gd"], "other_endings": ["in the same DFT with LuRh₂ ending in Lu, Rh₂ at 0.9 Å, Lu at 1.8 Å, Rh₂ at 2.8 Å, which ranks 0.27 J/m² behind: electron barrier 1.04 eV, hole barrier 4.57 eV, dipole −0.49 eV and work of separation 1.92 J/m², with a bare work function of 3.40 eV for LuRh₂ and Lu–O nearest across (its joined cell's furthest atom, of Rh, moved 0.28 Å)", "in the same DFT with LuRh₂ ending in Rh₂, Lu at 0.9 Å, Rh₂ at 1.8 Å, Lu at 2.8 Å, which ranks 0.51 J/m² behind: electron barrier 1.40 eV, hole barrier 4.20 eV, dipole +0.17 eV and work of separation 1.67 J/m², with a bare work function of 4.43 eV for LuRh₂ and Rh–O nearest across (its joined cell's furthest atom, of O, moved 0.91 Å)"], "bonding": "shortest distance across 2.09 Å (Lu–O, the film's atom first); contacts within 1.17 times their covalent radii and 0.7 Å of both atoms' shortest: Lu–O 7.1 per nm² at 2.09–2.15 Å, Rh–O 3.6 per nm² at 2.11 Å, Rh–Ta 3.6 per nm² at 2.61 Å, Rh–Gd 3.6 per nm² at 3.85 Å", "structure": {"cell_A": [[5.141, 0.0, 0.0], [0.0, 5.462, 0.0], [0.0, 0.0, 44.8]], "symbols": "O O Gd Ta O O O O Gd Ta O O O O Gd Ta O O O O Gd Ta O O O O Gd Ta O O O O Gd Ta O O O O Gd Ta O O Rh Lu Rh Rh Lu Rh Rh Lu Rh Rh Lu Rh Rh Lu Rh Rh Lu Rh Rh Lu Rh", "substrate_atoms": 42, "positions_from_the_learned_potential_A": [[0.25, 2.74, 6.88], [3.38, 5.14, 7.06], [1.88, 1.29, 7.98], [4.48, 3.94, 7.92], [0.67, 5.08, 8.67], [3.16, 2.97, 9.01], [0.49, 2.45, 9.48], [3.1, 0.41, 9.74], [1.69, 4.16, 10.56], [4.28, 1.62, 10.57], [0.29, 0.4, 11.37], [2.93, 2.41, 11.78], [0.17, 3.02, 11.99], [2.78, 5.01, 12.41], [1.39, 1.28, 13.19], [3.96, 3.79, 13.19], [0.0, 5.01, 13.97], [2.63, 3.07, 14.47], [4.99, 2.39, 14.56], [2.47, 0.46, 15.05], [1.08, 4.18, 15.84], [3.65, 1.68, 15.84], [4.84, 0.46, 16.62], [2.32, 2.39, 17.11], [4.68, 3.07, 17.2], [2.16, 5.01, 17.7], [0.77, 1.28, 18.48], [3.34, 3.79, 18.48], [4.53, 5.01, 19.26], [2.0, 3.04, 19.73], [4.38, 2.4, 19.88], [1.85, 0.43, 20.34], [0.48, 4.18, 21.1], [3.03, 1.65, 21.1], [4.21, 0.41, 21.91], [1.71, 2.48, 22.29], [4.11, 3.0, 22.53], [1.58, 5.12, 23.04], [0.15, 1.26, 23.71], [2.76, 3.81, 23.72], [4.08, 4.92, 24.55], [1.19, 3.05, 24.72], [3.43, 3.35, 37.92], [2.73, 0.62, 37.31], [0.14, 2.05, 36.48], [0.15, 4.65, 36.49], [2.64, 3.35, 35.52], [1.46, 0.61, 34.71], [4.04, 0.61, 34.7], [0.12, 3.34, 33.76], [2.75, 4.7, 32.86], [2.74, 1.98, 32.86], [0.17, 0.61, 31.97], [3.98, 3.31, 31.01], [1.41, 3.36, 31.08], [2.75, 0.63, 30.1], [0.21, 1.94, 29.25], [0.1, 4.69, 29.21], [2.62, 3.39, 28.36], [1.55, 0.5, 27.47], [4.09, 0.87, 27.37], [5.04, 3.82, 26.21], [2.74, 2.26, 25.86]], "relaxed_positions_A": [[0.25, 2.74, 6.88], [3.38, 5.14, 7.06], [1.88, 1.29, 7.98], [4.48, 3.94, 7.92], [0.67, 5.08, 8.67], [3.16, 2.97, 9.01], [0.49, 2.45, 9.48], [3.1, 0.41, 9.74], [1.69, 4.16, 10.56], [4.28, 1.62, 10.57], [0.29, 0.4, 11.37], [2.93, 2.41, 11.78], [0.17, 3.02, 11.99], [2.78, 5.01, 12.41], [1.39, 1.28, 13.19], [3.96, 3.79, 13.19], [0.0, 5.01, 13.97], [2.63, 3.07, 14.47], [4.99, 2.39, 14.56], [2.47, 0.46, 15.05], [1.08, 4.18, 15.84], [3.65, 1.68, 15.84], [4.84, 0.46, 16.62], [2.32, 2.39, 17.11], [4.68, 3.07, 17.2], [2.16, 5.01, 17.7], [0.77, 1.28, 18.48], [3.34, 3.79, 18.48], [4.53, 5.01, 19.26], [2.01, 3.05, 19.73], [4.38, 2.4, 19.87], [1.86, 0.44, 20.34], [0.48, 4.18, 21.15], [3.04, 1.66, 21.12], [4.21, 0.42, 21.91], [1.7, 2.46, 22.32], [4.09, 2.99, 22.55], [1.59, 5.13, 23.05], [0.13, 1.25, 23.76], [2.74, 3.79, 23.75], [4.08, 4.89, 24.55], [1.13, 3.1, 24.74], [3.4, 3.36, 37.9], [2.71, 0.63, 37.29], [0.12, 2.06, 36.46], [0.12, 4.66, 36.47], [2.62, 3.36, 35.5], [1.44, 0.62, 34.69], [4.02, 0.62, 34.68], [0.1, 3.35, 33.74], [2.72, 4.72, 32.84], [2.72, 1.99, 32.84], [0.15, 0.62, 31.95], [3.93, 3.35, 30.97], [1.38, 3.34, 31.06], [2.73, 0.65, 30.07], [0.15, 1.96, 29.23], [0.09, 4.71, 29.21], [2.58, 3.41, 28.34], [1.5, 0.53, 27.46], [4.04, 0.85, 27.39], [4.99, 3.86, 26.2], [2.71, 2.26, 25.86]], "largest_force_eV_per_A": 0.018}, "notes_on_the_results": {"warnings": ["GdTaO₄'s bare levels, and so the dipole, are those of its partly filled plane, and may be far from a real surface's. So may the line-up, where the crystals hardly bond."]}, "run_times": ["structure search with the learned potential PET-MAD and D3 (63 atoms): 158 s on 16 vCPUs (Intel Xeon).", "r²SCAN+rVV10 potentials and edges of a bulk crystal in our DFT code (12 atoms): 5 s on 16 vCPUs (AMD EPYC).", "HSE06 band edges of a bulk crystal in our DFT code (12 atoms): 31 s on 16 vCPUs (AMD EPYC).", "r²SCAN+rVV10 relaxation of a slab in our DFT code, 7 runs (21 to 63 atoms): 114 to 3,558 s each on 16 vCPUs (AMD EPYC, Intel Xeon).", "r²SCAN+rVV10 single point of a slab in our DFT code, 7 runs (21 to 63 atoms): 59 to 1,231 s each on 16 vCPUs (AMD EPYC, Intel Xeon)."]}